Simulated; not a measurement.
{"formula": "Y6NiS4", "space_group": "Cmcm", "property": "orbital make-up of the electronic states", "method": {"name": "r²SCAN, with Löwdin's projections of the states", "program": "our DFT code", "known_error": "In our tests on 61 crystals, our DFT code and VASP agreed within 0.05 eV on a centre and 1 point on a share nine times in ten, but another choice of orbitals often changes a share by 10 to 60% of itself, and typically moves a centre by 0.1 eV, or by 0.3 for an early metal's d and 0.7 for a metal's p."}, "notes": ["Our DFT code projects the states on free atoms' orbitals, made orthogonal by Löwdin's method, and our own script averages over energy, so counts and shares are approximate."], "caution": "The crystal's structure or ground state is in some doubt; see the notes after the results.", "values": {"filled_shells": null, "shares_at_the_fermi_level_percent": null}, "structure": {"cell": {"a": 3.822, "b": 12.871, "c": 20.102}, "sites": [["Y", "4a", 0, 0, 0], ["Y", "4c", 0, 0.1783, 0.25], ["Y", "8f", 0, 0.2736, 0.5871], ["Y", "8f", 0, 0.4419, 0.1666], ["Ni", "4c", 0, 0.8352, 0.25], ["S", "8f", 0, 0.0859, 0.1245], ["S", "8f", 0, 0.3604, 0.0393]], "relaxed_in": "r²SCAN", "starting_structure": "a guess, made by putting other elements into another crystal's structure, and relaxing or resizing it with learned potentials"}, "ground_state": {"method": "r²SCAN", "program": "our DFT code", "energy_above_hull_meV_per_atom": 6, "magnetic_order": "ferromagnetic", "kind_of_order_is_decided_in_this_method": false}, "notes_on_the_results": {"notes": ["A run for this analysis departs from the ground state's: a moment differs by 0.55 μB. So one of the two isn't converged, or they are in different states. For that reason its figures, which follow, don't count as the crystal's values. Filled states per atom, of the shells that this analysis covers, with their centre, and in brackets their mean energies around the 10% and the 90% mark: Y 4d, 2.1 electrons at −2.92 eV (−9.18 to −0.33); Ni 3d, 8.8 electrons at −1.83 eV (−2.07 to −1.39); S 3p, 4.6 electrons at −5.35 eV (−6.40 to −4.44). Energies are from the Fermi level, and states are counted down to −12 eV, or −17 for Y 4d and S 3p. A shell may have gaps between its marks, and a little weight in a distant band can pull either one far out. The d shell of Y is wide enough to take in part of its neighbours' states, so its count can be too high.", "A run for this analysis departs from the ground state's: a moment differs by 0.55 μB. So one of the two isn't converged, or they are in different states. For that reason its figures, which follow, don't count as the crystal's values. States at the Fermi level, per eV and per atom of each element: Y 4d 0.614, Ni 3d 0.377 and S 3p 0.067. So the states there are 73% Y 4d, 8% Ni 3d, 5% S 3p and 14% in other orbitals. The d shell of Y is wide enough to take in part of its neighbours' states, so its share can be too high. All the states, of both spins, per eV and atom: 0.457 at the Fermi level. Below it they average 0.497 over 0.3 eV and 0.489 over 1.5 eV, and above it 0.586 and 0.617. Within 1.5 eV of the Fermi level, and averaged over about 0.1 eV, that density is highest (0.76) at +1.25 eV. It is lowest (0.21) at −1.40 eV.", "The remaining notes are on the crystal's structure and ground state.", "The magnetic order is undecided, since a rougher run with opposed spins, which are slight within the atomic spheres, ended near or below parallel spins and wasn't followed up. DFT often gives a metal weak moments that the real one lacks, so this one's may not be real."]}, "run_times": {"this_property": ["Our DFT code, r²SCAN single point with density of states, 4 runs (22 atoms, 1,296-point k-mesh for the density of states, spin-polarised): from 5.4 min (300 k-points) to 12 min (675 k-points) on 16 vCPUs (AMD EPYC), summing to 37 min."]}}